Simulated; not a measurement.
{"film": "amorphous In–Ga oxide (In:Ga = 1:5)", "defect": "an oxygen vacancy", "series": "Oxygen vacancies in amorphous In–Ga oxide (In:Ga = 1:5), from site to site", "method": "Plane-wave PAW DFT in our DFT code, at the one k-point (¼, ¼, ¼) and at the film's own fixed lattice. r²SCAN found the structures, with the middle of a smooth cutoff at 330 eV in the searches and then at 540 eV. HSE06, DD-PBE0 and HISS are single points at those structures, at 510 eV. DD-PBE0 has 1/ε∞ = 0.298 of exact exchange, by the film's calculated ε∞, and HISS is a double range-separated hybrid. An even number of electrons was relaxed without spin, and then tested for a lower magnetic state in r²SCAN, but in the hybrids only at saddles with a narrow gap. \"HSE06, relaxed\" is no single point, but has each structure converged again in HSE06. At each charge DFT relaxed starting structures about the site, and for a full shell that stayed there a learned potential proposed more. The lowest form at the site was taken, which needn't be the lowest in the cell. Where hops were searched, it then settled, step by step, into any lower minimum that it reaches with its electrons kept, either over less than 0.2 eV or, if that minimum is no hop away, by a way no higher than its lowest hop. Values are for the settled form unless they say otherwise. A vacancy lies at that O site of the perfect film which is left over when all O are matched to those by the least movement, so it can move while trapped electrons stay on some of the same metals. An ionised one often settles at another site, and its main level then includes that move. Annealing, which wasn't done, would let an ionised one find lower sites and the glass close up further about it, and so raise its levels. A hop moves an O or H by over 1.5 Å to another site, or changes what an H is bonded to. It keeps any trapped electrons at every minimum and saddle on its way, and in r²SCAN has a barrier back of at least 0.15 eV. Its barrier is r²SCAN's highest saddle over the start, with no zero-point energy or correction for images. Where it has several, those within 0.1 eV of that one were tested too, and some lower ones, as where its prefactor is large. Its rate adds the waiting time over any of them that lengthens the wait by a quarter or more in some method. An untested one may still be the slowest. A rate is along that one way, and counts no time in any minimum but the start. A hop's end may fall further. A single hop may be undone, so these aren't the activation energies of diffusion. Climbing-image nudged elastic bands (NEBs) ran towards the likeliest neighbouring minima. A saddle was sought at each hump, and any that converged was relaxed down both sides, until saddles, or NEBs with no hump, joined the two ends, or a few rounds had run. The lowest hops found are given, with each sort of end in turn. Rates are from harmonic transition-state theory with quantum modes and no thermal expansion, times Skodje and Truhlar's tunnelling factor for a parabolic barrier. A prefactor is one saddle's rate divided by exp(−barrier/kT), so it includes the zero-point energy, which the barrier leaves out. Every method's rate has r²SCAN's prefactor, in which any other mode within 15 cm⁻¹ of zero counts as 15. The modes are the whole cell's, at the lower cutoff. Structures and charges are r²SCAN's. In, Ga and Zn count as bonded to O within 2.65, 2.35 and 2.5 Å, and to H within 2.45, 2.2 and 2.25. A bond to O is broken or made if it passes that by 0.15 Å on both sides. Coordinates are in Å from the O, the vacant site, the H or the middle of two H.", "film's_making": "The film is modelled by 8 cubic, periodic and stoichiometric cells of 180 atoms, with no surface and no hydrogen of their own. A learned potential cooled each from a melt, at 10 K/ps from 1,900 to 700 K, at no pressure. r²SCAN relaxed the cells to zero pressure, though a cube keeps a shear stress of about 1 GPa, and aged them: it put a vacancy (neutral, and +2) or a proton at each O, or a hydride beside each metal atom, relaxed, undid that and relaxed again, and kept any form that was over 0.04 eV lower with no O–O or metal–metal bond. A wider search can still find lower ones. A sputtered or ALD film isn't made so, and its structure may differ.", "known_errors": "At 34 sites r²SCAN's search was repeated with twice the effort and another seed. Of their 50 lowest barriers, 37 stayed within 0.05 eV. The rest moved by a median of 24%, and three several-fold, mostly as the defect began in another form. At the full cutoff and with opposite finite differences, 12 hops' r²SCAN prefactors moved by 0.08 of a decade (root mean square; 20%), but the harmonic approximation itself wasn't tested. Converged again in cells eight times as large, in r²SCAN at the lower cutoff, 61 barriers moved by 0.10 eV (root mean square; 12% of their mean), and most where the defect rearranges the film widely. Nine more had saddles whose filled level lay over r²SCAN's conduction edge or within 0.3 eV of it, and at least four of those ionised. Even with their electrons kept at the defect, the nine fell by 25% on average (17% in HSE06 at those structures), and two by over 75%. At the same structures, 31 r²SCAN barriers differed in VASP by 0.05 eV (root mean square; 6%). Against the RPA at the same structures, 36 barriers of defects with H were on average 12% lower in r²SCAN, and 7 to 8% in HSE06 and DD-PBE0, while HISS's scattered by 12%. For 24 of bare vacancies, the root mean square difference was 5% in HSE06 and DD-PBE0, 10% in r²SCAN and 14% in HISS. ", "lab_check": "We found no measured barrier or rate that is known to be this defect's, so these values are unchecked. Models of films' anneals and transistors' drift that were built on like calculations have missed their tests against measurements.", "cell": {"atoms": "In12 Ga60 O108", "side_Å": 12.98, "film's_density_g/cm³": 5.5}, "site": "cell 2, site 125 (Ga3), an O that was chosen at random, apart from its cell's others", "charges": [{"charge": "+2", "start": {"vacant_O_site_in_the_perfect_film": {"its_metals_(and_how_many_O_each_has)": "Ga at 1.80 Å (4 O), Ga at 1.85 Å (5 O), Ga at 1.95 Å (5 O)", "Bader_charge_e": -1.32, "electron's_potential_energy_over_the_mean_at_O_eV": 0.1}}, "search": "12 relaxations at neighbouring places, 21 NEBs and 26 saddles", "hops": [{"hop": "the vacancy moves", "saddles_on_the_way": 2, "at_the_highest": "a rearrangement on the way", "film's_change": {"furthest_move": "O by 2.26 Å", "move_over_0.5_Å": "3 O and 1 Ga", "bonds_broken": "2 Ga–O", "bonds_made": "4 Ga–O"}, "saddle": {"its_unstable_mode_moves_most": "Ga", "moving_O's_metals": "Ga at 1.83 Å (4 O), In at 2.14 Å (6 O), In at 2.30 Å (6 O)", "atoms_within_3.5_Å_of_the_moving_O_xyz": "O 0.00 0.00 0.00; Ga 0.03 1.00 -1.53; In -0.73 -2.01 0.08; In 1.77 0.35 1.41; Ga -2.42 0.88 0.95; O -2.21 -0.83 1.51; O 0.65 -0.79 2.75; O 0.43 2.75 -1.07; O 2.92 0.53 -0.34; O 0.81 2.33 1.77; O 1.35 0.52 -2.70; O -1.44 0.75 -2.61; O -0.59 -2.69 -1.92; O -2.77 -1.74 -0.87; Ga 2.81 -0.35 -1.92; Ga -0.15 3.40 0.64; O -3.25 1.16 -0.56", "imaginary_wavenumber_cm⁻¹": 98}, "end": {"metals_about_the_emptied_site": "InGa2"}, "end_over_the_start_eV": {"r²SCAN": -1.22, "HSE06": -1.3, "DD-PBE0": -1.36, "HISS": -1.45, "HSE06, relaxed": -1.3}, "barrier_eV": {"r²SCAN": 0.26, "HSE06": 0.31, "DD-PBE0": 0.33, "HISS": 0.37, "HSE06, relaxed": 0.31}, "barrier's_range_across_methods": {"eV": 0.11, "percent_of_their_mean": 35}, "repeats": [{"method": "Exact exchange with RPA correlation in our DFT code, on r²SCAN's orbitals, with a screening cutoff of 200 eV and at the same k-point and structures. The program warns of so coarse a mesh, but in one InGaZnO₄ cell a 2×2×2 one moved a level and two barriers by under 0.01 eV (about 1% of a barrier).", "barrier_eV": 0.31}], "zero-point_change_eV": -0.02, "rates": {"100 °C": {"prefactor_THz": 8.3, "log10_of_the_rate_per_second": {"r²SCAN": 9.5, "HSE06": 8.7, "DD-PBE0": 8.5, "HISS": 8.0, "HSE06, relaxed": 8.7}, "range_in_decades": 1.5}, "250 °C": {"prefactor_THz": 8.0, "log10_of_the_rate_per_second": {"r²SCAN": 10.4, "HSE06": 9.9, "DD-PBE0": 9.7, "HISS": 9.4, "HSE06, relaxed": 9.9}, "range_in_decades": 1.1}, "400 °C": {"prefactor_THz": 7.9, "log10_of_the_rate_per_second": {"r²SCAN": 11.0, "HSE06": 10.6, "DD-PBE0": 10.4, "HISS": 10.2, "HSE06, relaxed": 10.6}, "range_in_decades": 0.8}}}, {"hop": "the vacancy moves", "saddles_on_the_way": 2, "at_the_highest": "a rearrangement on the way", "film's_change": {"furthest_move": "O by 2.82 Å", "move_over_0.5_Å": "3 O and 1 Ga", "bonds_broken": "3 Ga–O", "bonds_made": "1 In–O and 4 Ga–O"}, "saddle": {"its_unstable_mode_moves_most": "O", "moving_O's_metals": "Ga at 1.80 Å (4 O), Ga at 1.88 Å (4 O)", "atoms_within_3.5_Å_of_the_moving_O_xyz": "O 0.00 0.00 0.00; Ga -1.15 -0.89 -1.07; Ga -0.26 1.33 1.30; Ga 1.52 1.43 -1.22; O 0.25 2.43 -0.11; O -0.44 -2.53 -0.57; O 2.71 0.41 -0.26; Ga -1.02 -2.32 1.21; O -2.61 -1.17 0.20; O -1.99 1.32 2.09; O 0.86 1.63 2.75; O -1.82 -0.84 -2.73; O -1.60 -1.38 2.71", "imaginary_wavenumber_cm⁻¹": 149}, "end": {"metals_about_the_emptied_site": "Ga3"}, "end_over_the_start_eV": {"r²SCAN": -1.29, "HSE06": -1.4, "DD-PBE0": -1.46, "HISS": -1.6, "HSE06, relaxed": -1.42}, "barrier_eV": {"r²SCAN": 0.51, "HSE06": 0.52, "DD-PBE0": 0.52, "HISS": 0.5, "HSE06, relaxed": 0.51}, "barrier's_range_across_methods": {"eV": 0.02, "percent_of_their_mean": 3}, "zero-point_change_eV": -0.01, "rates": {"100 °C": {"prefactor_THz": 8.6, "log10_of_the_rate_per_second": {"r²SCAN": 6.0, "HSE06": 5.9, "DD-PBE0": 6.0, "HISS": 6.1, "HSE06, relaxed": 6.0}, "range_in_decades": 0.2}, "250 °C": {"prefactor_THz": 9.0, "log10_of_the_rate_per_second": {"r²SCAN": 8.0, "HSE06": 8.0, "DD-PBE0": 8.0, "HISS": 8.1, "HSE06, relaxed": 8.0}, "range_in_decades": 0.1}, "400 °C": {"prefactor_THz": 9.3, "log10_of_the_rate_per_second": {"r²SCAN": 9.1, "HSE06": 9.1, "DD-PBE0": 9.1, "HISS": 9.2, "HSE06, relaxed": 9.1}, "range_in_decades": 0.1}}}, {"hop": "the vacancy moves", "saddles_on_the_way": 6, "at_the_highest": "a rearrangement on the way", "film's_change": {"furthest_move": "O by 2.73 Å", "move_over_0.5_Å": "5 O and 1 Ga", "bonds_broken": "4 Ga–O", "bonds_made": "1 In–O and 4 Ga–O"}, "saddle": {"its_unstable_mode_moves_most": "O", "moving_O's_metals": "Ga at 1.80 Å (5 O), Ga at 1.89 Å (5 O), In at 2.50 Å (6 O)", "atoms_within_3.5_Å_of_the_moving_O_xyz": "O 0.00 0.00 0.00; Ga -0.55 1.58 0.68; Ga -1.09 -1.53 0.21; O -0.54 -1.75 -1.64; In 1.63 -1.76 -0.70; Ga -0.66 -0.19 -2.64; O 0.58 1.19 2.47; O 0.34 -2.77 0.64; O 2.77 -0.06 -0.83; O -1.89 2.16 -0.48; O -2.86 -1.02 -0.03; O -2.05 1.07 1.99; Ga -0.75 -0.03 2.99; O -1.68 -1.50 2.19; O 0.78 0.98 -2.96; O 0.38 3.24 0.96; Ga 2.42 1.14 -2.13", "imaginary_wavenumber_cm⁻¹": 62}, "end": {"metals_about_the_emptied_site": "Ga3"}, "end_over_the_start_eV": {"r²SCAN": -0.12, "HSE06": -0.17, "DD-PBE0": -0.25, "HISS": -0.34, "HSE06, relaxed": -0.17}, "barrier_eV": {"r²SCAN": 0.56, "HSE06": 0.49, "DD-PBE0": 0.44, "HISS": 0.37, "HSE06, relaxed": 0.49}, "barrier's_range_across_methods": {"eV": 0.19, "percent_of_their_mean": 40}, "zero-point_change_eV": 0.03, "other_saddles_that_slow_it": [{"over_r²SCAN's_highest_eV": {"r²SCAN": -0.06, "HSE06": 0.03, "DD-PBE0": 0.05, "HISS": 0.12}, "imaginary_wavenumber_cm⁻¹": 66, "zero-point_change_eV": 0.0, "prefactor_THz": {"100 °C": 2.4, "250 °C": 2.5, "400 °C": 2.5}}, {"over_r²SCAN's_highest_eV": {"r²SCAN": -0.13, "HSE06": -0.11, "DD-PBE0": -0.08, "HISS": -0.05}, "imaginary_wavenumber_cm⁻¹": 82, "zero-point_change_eV": 0.02, "prefactor_THz": {"100 °C": 1.3, "250 °C": 1.6, "400 °C": 1.7}}, {"over_r²SCAN's_highest_eV": {"r²SCAN": -0.23, "HSE06": -0.16, "DD-PBE0": -0.14, "HISS": -0.11}, "imaginary_wavenumber_cm⁻¹": 74, "zero-point_change_eV": 0.02, "prefactor_THz": {"100 °C": 1.1, "250 °C": 1.2, "400 °C": 1.3}}, {"over_r²SCAN's_highest_eV": {"r²SCAN": -0.24, "HSE06": -0.12, "DD-PBE0": -0.06, "HISS": 0.06}, "imaginary_wavenumber_cm⁻¹": 110, "zero-point_change_eV": -0.02, "prefactor_THz": {"100 °C": 9.2, "250 °C": 8.7, "400 °C": 8.5}}], "rates": {"100 °C": {"prefactor_THz": 2.0, "log10_of_the_rate_per_second": {"r²SCAN": 4.7, "HSE06": 5.2, "DD-PBE0": 5.5, "HISS": 5.8, "HSE06, relaxed": 5.3}, "range_in_decades": 1.1}, "250 °C": {"prefactor_THz": 2.5, "log10_of_the_rate_per_second": {"r²SCAN": 6.9, "HSE06": 7.2, "DD-PBE0": 7.4, "HISS": 7.6, "HSE06, relaxed": 7.2}, "range_in_decades": 0.7}, "400 °C": {"prefactor_THz": 2.7, "log10_of_the_rate_per_second": {"r²SCAN": 8.1, "HSE06": 8.3, "DD-PBE0": 8.5, "HISS": 8.6, "HSE06, relaxed": 8.3}, "range_in_decades": 0.6}}, "notes": ["Its rates count the other saddles given too, while the barrier and the prefactor beside them are those of r²SCAN's highest alone. A height over it is from single points at both saddles, as the search left them, with spin tested only at a narrow gap. Relaxed HSE06 takes HSE06's."]}]}, {"charge": "0", "start": {"vacant_O_site_in_the_perfect_film": {"its_metals_(and_how_many_O_each_has)": "Ga at 1.80 Å (4 O), Ga at 1.85 Å (5 O), Ga at 1.95 Å (5 O)", "Bader_charge_e": -1.32, "electron's_potential_energy_over_the_mean_at_O_eV": 0.1}, "trapped_electrons": {"of_the_highest_filled_level": "Ga with 3 O has 22% (and gains 0.68 e), Ga with 4 O has 18% (and gains 0.53 e)", "closest_of_those_metals": "Ga–Ga at 2.46 Å, against 3.05 in the perfect film"}}, "search": "13 relaxations at neighbouring places, 14 NEBs and 12 saddles", "ionising": "It can give electrons to the conduction band. In r²SCAN the lowest such way found has its top 1.71 eV over the start. That is only an upper bound, and has no rate, since the band lies well over its true edge at this k-point. That way is lower than any hop that was found at this charge, so in r²SCAN it would probably ionise first.", "hops": [{"hop": "the vacancy moves", "saddles_on_the_way": 1, "film's_change": {"furthest_move": "O by 2.78 Å", "move_over_0.5_Å": "1 O", "bonds_broken": "2 In–O", "bonds_made": "2 Ga–O"}, "saddle": {"its_unstable_mode_moves_most": "O", "moving_O's_metals": "Ga at 1.82 Å (4 O), Ga at 1.92 Å (4 O), In at 2.47 Å (6 O)", "atoms_within_3.5_Å_of_the_moving_O_xyz": "O 0.00 0.00 0.00; Ga 0.55 0.52 -1.65; Ga -1.68 0.45 0.81; In -0.06 -2.46 0.00; O -1.81 -1.30 1.37; Ga 0.37 2.61 0.52; O 1.15 2.21 -1.26; O 1.47 1.70 1.69; In 2.43 -0.26 1.41; O -0.96 0.15 -2.69; O -1.40 0.78 2.65; O 1.23 -1.43 2.64; O 1.82 -0.22 -2.75; O -2.20 -2.31 -1.06; O -3.29 0.93 -0.01; O 3.43 -0.08 -0.44", "imaginary_wavenumber_cm⁻¹": 254}, "end": {"trapped_electrons": {"of_the_highest_filled_level": "In with 5 O has 26% (and gains 0.74 e), Ga with 4 O has 16% (and gains 0.44 e)", "closest_of_those_metals": "In–Ga at 2.94 Å, against 3.42 in the perfect film"}, "metals_about_the_emptied_site": "In2Ga"}, "end_over_the_start_eV": {"r²SCAN": 0.27, "HSE06": 0.21, "DD-PBE0": 0.21, "HISS": 0.28, "HSE06, relaxed": 0.21}, "barrier_eV": {"r²SCAN": 1.97, "HSE06": 2.22, "DD-PBE0": 2.43, "HISS": 2.8, "HSE06, relaxed": 2.22}, "barrier's_range_across_methods": {"eV": 0.83, "percent_of_their_mean": 36}, "repeats": [{"method": "Exact exchange with RPA correlation in our DFT code, on r²SCAN's orbitals, with a screening cutoff of 200 eV and at the same k-point and structures. The program warns of so coarse a mesh, but in one InGaZnO₄ cell a 2×2×2 one moved a level and two barriers by under 0.01 eV (about 1% of a barrier).", "barrier_eV": 2.39}], "zero-point_change_eV": -0.08, "rates": {"100 °C": {"prefactor_THz": 480.0, "log10_of_the_rate_per_second": {"HSE06": -15.3, "DD-PBE0": -18.2, "HISS": -23.2, "HSE06, relaxed": -15.2}, "range_in_decades": 8.0}, "250 °C": {"prefactor_THz": 370.0, "log10_of_the_rate_per_second": {"HSE06": -6.8, "DD-PBE0": -8.9, "HISS": -12.5, "HSE06, relaxed": -6.8}, "range_in_decades": 5.7}, "400 °C": {"prefactor_THz": 330.0, "log10_of_the_rate_per_second": {"HSE06": -2.1, "DD-PBE0": -3.7, "HISS": -6.5, "HSE06, relaxed": -2.1}, "range_in_decades": 4.4}}, "notes": ["At the saddle, in r²SCAN, the highest filled level lies over the conduction edge or within 0.3 eV of it, so in a larger cell the band may take its electrons."]}]}], "note_on_the_runs": "A run of rough relaxations has up to four, with the time of all and the steps of the longest.", "run_times": ["rough r²SCAN relaxations of a search, in our DFT code, 7 runs (179 atoms): 151 to 1,084 s each on 4 vCPUs (AMD EPYC, Intel Xeon).", "rough r²SCAN bands, with their saddles and descents, in our DFT code, 32 runs (179 atoms): 303 to 5,480 s each on 4 vCPUs (AMD EPYC, Intel Xeon).", "rough r²SCAN bands, with their saddles and descents, in our DFT code, 3 runs (179 atoms): 348 to 789 s each on 8 vCPUs (AMD EPYC, Intel Xeon).", "r²SCAN saddle search and single point, in our DFT code, 5 runs (179 atoms): 199 to 1,497 s each on 8 vCPUs (AMD EPYC, Intel Xeon).", "single points in HSE06, DD-PBE0, HISS, with the search for lower states, in our DFT code, 8 runs (179 atoms): 42 to 127 s each on one H100.", "HSE06 saddle search and single point, in our DFT code, 4 runs (179 atoms): 27 to 36 s each on one H100.", "r²SCAN relaxation and single point, in our DFT code, 4 runs (179 atoms): 420 to 781 s each on 8 vCPUs (Intel Xeon).", "HSE06 relaxation and single point, in our DFT code, 4 runs (179 atoms): 23 to 35 s each on one H100.", "the whole cell's rough r²SCAN force constants, by finite differences, in our DFT code, 11 runs (179 atoms): 188 to 278 s each on one H100.", "single point with r²SCAN, then the RPA, in our DFT code, 4 runs (179 atoms): 95 to 102 s each on one H100.", "single points in r²SCAN, HSE06, DD-PBE0, HISS, with the search for lower states, in our DFT code, 6 runs (179 atoms): 41 to 58 s each on one H100."]}